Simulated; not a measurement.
{"formula": "SrSc4Zn5", "space_group": "P4/mmm", "property": "plasma frequency and Fermi velocity", "method": {"name": "r²SCAN", "program": "The DFT code and BoltzTraP2 26.3.1", "known_error": "In our tests on 28 metals, its plasma frequencies missed the measured ones by 13% in the median and were mostly too high, most of all in the magnets Fe and FeSn, at 1.7 and 2.6 times the measured."}, "notes": ["BoltzTraP2 interpolated the bands from 675 irreducible k-points. The sums over the Fermi surface are at 300 K, without spin–orbit coupling. The plasma frequency is Drude's, unscreened. All electrons are taken to have one mean free path λ, which isn't calculated. Correlations that make electrons heavier are left out."], "structure": {"cell": {"a": 3.422, "c": 17.175}, "sites": [["Sr", "1a", 0, 0, 0], ["Sc", "2g", 0, 0, 0.2164], ["Sc", "2g", 0, 0, 0.4059], ["Zn", "1d", 0.5, 0.5, 0.5], ["Zn", "2h", 0.5, 0.5, 0.1315], ["Zn", "2h", 0.5, 0.5, 0.3102]], "relaxed_in": "r²SCAN", "starting_structure": "a guess, made by putting other elements into a structure that a learned potential had relaxed, and scaling its cell"}, "values": {"plasma_frequency_eV": 3.63, "rms_fermi_velocity_1e5_m_per_s": 3.85, "resistivity_times_mean_free_path_1e-16_ohm_m2": 15.5, "lowest_plasma_frequency_eV": 1.72, "highest_plasma_frequency_eV": 4.28, "resistivity_times_mean_free_path_along_best_axis_1e-16_ohm_m2": 11.5, "resistivity_times_mean_free_path_along_worst_axis_1e-16_ohm_m2": 51.5}, "ground_state": {"method": "r²SCAN", "program": "dft", "energy_above_hull_meV_per_atom": 43, "magnetic_order": "none"}, "notes_on_the_results": {"notes": ["The plasma frequency is 4.28 eV in the ab plane and 1.72 along c, with a root mean square of 3.63. On their own k-mesh, these sums have 0.69 states per eV and atom at the Fermi level.", "The resistivity times λ is 11.5 × 10⁻¹⁶ Ω m² in the ab plane and 51.5 along c, with a harmonic mean of 15.5."]}, "run_times": {"this_property": ["r²SCAN single point with band energies (10 atoms, 256 k-points, bands at 56 k-points): 20 s on 4 vCPUs (AMD EPYC).", "r²SCAN single point with band energies, 6 runs (10 atoms, 256 k-points): from 6 s (bands at 126 k-points) to 19 s (bands at 675 k-points) on 16 vCPUs, summing to 77 s.", "BoltzTraP2, band interpolation and Boltzmann transport, 4 runs (10 atoms, 9 bands): from 7 s (56 irreducible k-points) to 13 s (675 irreducible k-points) on 4 vCPUs (AMD EPYC), summing to 36 s.", "Together these used 24 vCPU-minutes."]}}